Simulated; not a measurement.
{"formula": "FrGdCdSe3", "space_group": "Cmcm", "property": "band gap", "method": {"name": "HSE06, without phonons or spin–orbit coupling, but for the values that name the coupling", "program": "dft", "known_error": "In our tests on 150 semiconductors to which it gave 1 to 4 eV, HSE06 missed the measured gap by 0.3 eV on average, and was up to about 1 eV too narrow in ionic ones."}, "notes": ["Whether the gap is direct is judged in the zone of the magnetic cell, which is twice as large as the crystal's primitive cell and folds its bands.", "That is with the moments along c, and is only an estimate, since a magnet's band edges may be other states in the two methods.", "The remaining notes are on the crystal's structure and ground state.", "Nearly all the compounds of Fr from which the hull is built are copies of like elements' compounds, so a missing competing phase is likelier than usual.", "r²SCAN+rVV10 can choose the wrong magnetic order, or give one to a crystal that really has none."], "caution": "The crystal's structure or ground state is in some doubt; see the notes after the results.", "values": {"band_gap_eV": 2.97, "gap_type": "direct", "least_direct_gap_eV": 2.97, "band_gap_with_spin_orbit_eV": 2.74}, "structure": {"cell": {"a": 4.287, "b": 16.117, "c": 11.174}, "sites": [["Fr", "4c", 0, 0.2577, 0.25], ["Gd", "4a", 0, 0, 0], ["Cd", "4c", 0, 0.5425, 0.25], ["Se", "4c", 0, 0.9426, 0.25], ["Se", "8f", 0, 0.3807, 0.5456]], "relaxed_in": "r²SCAN+rVV10", "starting_structure": "a guess, made by putting other elements into another crystal's structure, with its cell estimated from like compounds, by learned potentials and a fit to DFT's volumes"}, "ground_state": {"method": "r²SCAN+rVV10", "program": "dft", "energy_above_hull_meV_per_atom": 0, "band_gap_eV": 2.54, "band_gap_with_spin_orbit_eV": 2.31, "magnetic_order": "antiferromagnetic"}, "notes_on_the_results": {"notes": ["The gap with spin–orbit coupling is HSE06's, less the 0.23 eV that the coupling takes from the gap in r²SCAN+rVV10 on this structure.", "The remaining notes are on the crystal's structure and ground state.", "The ground state's band edges weren't searched for again with spin–orbit coupling, so its gap with that may be too wide."]}, "run_times": {"this_property": ["HSE06 single point with band energies (24 atoms, 6 k-points, bands at 2 k-points, spin-polarised): 69 s on 32 vCPUs (Intel Xeon).", "PBEsol+U single point (24 atoms, 4 k-points, spin-polarised): 56 s on 4 vCPUs (Intel Xeon).", "HSE06 single point (24 atoms, 6 k-points, spin-polarised): 36 s on 32 vCPUs (Intel Xeon).", "Together these used 60 vCPU-minutes."]}}